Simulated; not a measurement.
{"formula": "Fr2AgScBr6", "space_group": "Fm-3m", "property": "effective masses", "method": {"name": "r²SCAN+rVV10 without spin–orbit coupling or phonons, as the bare bands' conductivity masses, averaged over each edge's carriers at 300 K", "program": "The DFT code and BoltzTraP2 26.3.1", "known_error": "We have no test on bands as narrow as its electrons', whose masses depend strongly on the functional, and whose real carriers often hop as small polarons, while in our tests the holes' masses of nine semiconductors were 13% off HSE06's."}, "notes": ["The distance to the next band is the least at one k-point, among the states within 0.1 eV of the edge.", "Spin–orbit coupling on its heavy atoms can change the masses markedly.", "Spin–orbit coupling splits a degenerate valence top, and in our tests on nine cubic crystals made the holes' density-of-states mass 1.8 times lighter.", "The remaining notes are on the crystal's structure and ground state.", "Nearly all the compounds of Fr from which the hull is built are copies of like elements' compounds, so a missing competing phase is likelier than usual.", "r²SCAN+rVV10 puts Cu's and Ag's filled d levels too high, so such a compound's gap is typically 1 to 2 eV too narrow, and can close."], "structure": {"cell": {"a": 10.96}, "sites": [["Fr", "8c", 0.25, 0.25, 0.25], ["Ag", "4a", 0, 0, 0], ["Sc", "4b", 0.5, 0.5, 0.5], ["Br", "24e", 0.2583, 0, 0]], "relaxed_in": "r²SCAN+rVV10", "starting_structure": "a guess, made by putting other elements into another crystal's structure, with its cell estimated from like compounds, by learned potentials and a fit to DFT's volumes"}, "values": {"electron_mass_mₑ": 6.1, "electron_density_of_states_mass_mₑ": 15, "effective_density_of_conduction_states_at_300_K_per_cm3": 1.4e+21, "conduction_bottom_at": "X", "distance_to_the_next_conduction_band_eV": 0.0, "hole_mass_mₑ": 0.89, "hole_density_of_states_mass_mₑ": 7.0, "effective_density_of_valence_states_at_300_K_per_cm3": 4.7e+20, "valence_top_at": "L", "distance_to_the_next_valence_band_eV": 0.0}, "ground_state": {"method": "r²SCAN+rVV10", "program": "dft", "energy_above_hull_meV_per_atom": 0, "magnetic_order": "none"}, "notes_on_the_results": {"notes": ["Two bands meet at the valence top, to within 5 meV."]}, "run_times": {"this_property": ["r²SCAN+rVV10 single point with band energies, 2 runs (10 atoms, 3×3×3 k-mesh): 31 s (bands at 16 k-points) and 31 s (bands at 1 k-point) on 4 vCPUs (Intel Xeon).", "r²SCAN+rVV10 single point with band energies, 5 runs (10 atoms, 3×3×3 k-mesh): from 20 s (bands at 96 k-points) to 55 s (bands at 320 k-points) on 16 vCPUs, summing to 2.7 min.", "BoltzTraP2, band interpolation and Boltzmann transport (10 atoms, 7 bands, 470 irreducible k-points): 15 s on 4 vCPUs (AMD EPYC).", "Together these used 49 vCPU-minutes."]}}